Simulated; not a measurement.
{"series": "Adsorption of WOCl4 on bare oxides", "what_changes": "the oxide", "about": "These values are gathered from the members' own records, and the series may have further members that aren't given here. A pair of members is compared in the methods that have both. The methods disagree on it if two put it in opposite orders, each by more than any stated margin, and it's otherwise too close to tell if one is within that margin. Signs are counted likewise. A percentage is null where the mean size is within the margin. Agreement between methods doesn't show that they're right.", "quantities": [{"quantity": "adsorption energy, in eV", "methods_and_checks": ["Plane-wave PAW DFT, with one adsorbate in a periodic slab's cell. A learned potential proposed the poses, r²SCAN+rVV10 relaxed the best, and the other functionals took its lowest structure, which they relaxed again on metals and left as it was elsewhere, so another form may be lower in them. Each value is for the lowest structure found in which the adsorbate stays whole, counted from the clean slab and the free adsorbate, and is negative for binding. A member that reacted in every start, or in effect in its lowest structure, is missing. Reactions weren't searched for and no barrier was calculated, so a member with no remark on a lower product may be only metastable too. Members can also differ in their cell, as each one's coverage shows, and unlike surfaces in their slab's thickness and in how fully they're ended."], "members": [{"member": "bare α-Al₂O₃(0001)", "note": "0.7 per nm²; W bonded to the surface's O at 1.81 Å, with 1 W–Cl bond much stretched, with 2 Al–O bonds of the slab opened; the search also met a lower product of a reaction, at -3.21 eV in r²SCAN+rVV10; its class is unchecked against measurements; its own record has a doubt", "r²SCAN+rVV10": -2.98, "rev-vdW-DF2": -2.78, "RPBE-D3": -2.8, "HSE06-D3": -3.0, "ωB97M-V": -2.93}, {"member": "bare anatase TiO₂(101)", "note": "0.9 per nm²; W bonded to the surface's O at 1.91 Å, with 1 W–Cl bond much stretched; the search also met a lower product of a reaction, at -1.82 eV in r²SCAN+rVV10; its class is unchecked against measurements; its own record has a doubt", "r²SCAN+rVV10": -1.76, "rev-vdW-DF2": -1.39, "RPBE-D3": -1.34, "HSE06-D3": -2.01, "ωB97M-V": -1.82}, {"member": "bare monoclinic ZrO₂(-111)", "note": "0.8 per nm²; W bonded to the surface's O at 1.85 Å, with 1 W–Cl bond much stretched; its class is unchecked against measurements; its own record has a doubt", "r²SCAN+rVV10": -3.13, "rev-vdW-DF2": -2.67, "RPBE-D3": -2.49, "HSE06-D3": -3.43, "ωB97M-V": -3.34}], "agreement": {"margin": 0.05, "all methods": {"on_each_member's_sign": {"agree": 3, "disagree": 0}, "on_each_pair's_order": {"agree": 2, "disagree": 1}}, "rev-vdW-DF2 against r²SCAN+rVV10": {"on_each_member's_sign": {"agree": 3, "disagree": 0}, "on_each_pair's_order": {"agree": 2, "disagree": 1}, "mean_difference": 0.343, "mean_absolute_difference_as_percent_of_the_mean_size": 13.1, "mean_absolute_difference_in_changes_between_members_as_percent_of_their_mean_size": 19.0}, "RPBE-D3 against r²SCAN+rVV10": {"on_each_member's_sign": {"agree": 3, "disagree": 0}, "on_each_pair's_order": {"agree": 2, "disagree": 1}, "mean_difference": 0.413, "mean_absolute_difference_as_percent_of_the_mean_size": 15.8, "mean_absolute_difference_in_changes_between_members_as_percent_of_their_mean_size": 33.6}, "HSE06-D3 against r²SCAN+rVV10": {"on_each_member's_sign": {"agree": 3, "disagree": 0}, "on_each_pair's_order": {"agree": 3, "disagree": 0}, "mean_difference": -0.19, "mean_absolute_difference_as_percent_of_the_mean_size": 7.2, "mean_absolute_difference_in_changes_between_members_as_percent_of_their_mean_size": 20.4}, "ωB97M-V against r²SCAN+rVV10": {"on_each_member's_sign": {"agree": 3, "disagree": 0}, "on_each_pair's_order": {"agree": 3, "disagree": 0}, "mean_difference": -0.0733, "mean_absolute_difference_as_percent_of_the_mean_size": 4.1, "mean_absolute_difference_in_changes_between_members_as_percent_of_their_mean_size": 19.0}}}]}